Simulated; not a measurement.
{"series": "Local modes of Al_Si–B_Si in 4H-SiC, by charge", "what_changes": "the charge", "about": "These values are gathered from the members' own records, and the series may have further members that aren't given here. A pair of members is compared in the methods that have both. The methods disagree on it if two put it in opposite orders, each by more than any stated margin, and it's otherwise too close to tell if one is within that margin. Signs are counted likewise. A percentage is null where the mean size is within the margin. Agreement between methods doesn't show that they're right.", "quantities": [{"quantity": "the harmonic wavenumber of the highest local vibrational mode of the defect's light atoms and their neighbours, in cm⁻¹", "methods_and_checks": ["Plane-wave PAW DFT in VASP, by finite displacements, in cells of 64 to 224 sites. Each method relaxes the defect itself, on one fixed lattice. A mode counts as local only outside the host's phonon bands, so a defect with none may still vibrate faster than one whose mode lies in a gap between them. Another method's value is for the mode that is highest in r²SCAN, though it may not be that method's own highest. It's r²SCAN's value times their ratio, which may be from a smaller cell or fewer k-points. A small v is a vacancy. For modes of heavier atoms, r²SCAN passed a check against 45 measured lines in semiconductors, with none in an oxide. It found no mode for one. Its harmonic values of the rest were 2.0% off on average and 9% at worst, and its changes between defects in one host were 8% off, with the right sign in 269 of the 270 that were over 3%. HSE06 was about 2% off, and PBEsol and RPBE 3 to 4% too low."], "members": [{"member": "-1", "note": "In r²SCAN it lies 2% above the host's phonon bands, but so near them that the longest longitudinal optical waves, which the cell lacks, may reach it. The light atom with the largest share is B (39%), which is nearest to C at 1.60 Å and C at 1.66 Å.", "r²SCAN": 972.0, "HSE06": 996.0}, {"member": "0", "note": "In r²SCAN it lies in the gap between the host's phonon bands, from 627 to 740 cm⁻¹. It's mostly a motion of the atoms about the light ones. Its form may be metastable in r²SCAN.", "r²SCAN": 711.0, "HSE06": 729.0}], "agreement": {"margin": 10.0, "HSE06 against r²SCAN": {"on_each_member's_sign": {"agree": 2, "disagree": 0}, "on_each_pair's_order": {"agree": 1, "disagree": 0}, "mean_difference": 21.0, "mean_absolute_difference_as_percent_of_the_mean_size": 2.5, "mean_absolute_difference_in_changes_between_members_as_percent_of_their_mean_size": 2.3}}}]}